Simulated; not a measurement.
{"series": "Reactions of BF3 in the gas: exchange at B–F", "what_changes": "the other molecule", "about": "These values are gathered from the members' own records, and the series may have further members that aren't given here. A pair of members is compared in the methods that have both. The methods disagree on it if two put it in opposite orders, each by more than any stated margin, and it's otherwise too close to tell if one is within that margin. Signs are counted likewise. A percentage is null where the mean size is within the margin. Agreement between methods doesn't show that they're right.", "quantities": [{"quantity": "the reaction's enthalpy at 298 K, in kJ/mol", "methods_and_checks": ["Single points in def2-TZVPD in PySCF, on ωB97X-D3(BJ) structures (or in a few cases ωB97X-V's) that the learned potential OrbMol-v2 proposed, with harmonic thermal terms. Each is one reaction of free molecules in the gas, which was listed by rule, and the pair may react faster in another way. Against measurements on small molecules, ωB97M-V missed three of our five marks. Its reaction enthalpies are off by 7 kJ/mol on average (8%) in 27 cases with no transition metal, which passed, and by 20 (24%) in 14 with one, which missed. Its 16 rates of abstraction are off threefold on average, which passed. Its 12 other rates are off twentyfold, and their changes between like cases by 106%, which missed. The worst are its only two of transition metals: Ti(NMe2)4 with NH3 is ten million times too slow, for no known reason, and Fe(CO)4 with H2, which changes spin, 20,000 times too fast. Its 20 activation energies are off by 7 kJ/mol (42%), which missed. In that order CCSD(T), which lacks that Ti case, is off by 6%, 16%, elevenfold, eightfold and 21%. Four more cases have no calculated rate. Nearly all the rates are of silanes and germanes, and none is of Mo, W, Ru, Rh or Ir, nor of an exchange between centres, a silylation, an addition to an oxo or a transfer of O."], "members": [{"member": "BF3 + AlCl3 → BClF2 + AlCl2F", "ωB97M-V": 40.2, "PW6B95-D3(BJ)": 42.8, "PBE0-D3(BJ)": 42.7, "r²SCAN-D4": 39.5}, {"member": "BF3 + BCl3 → BClF2 + BCl2F", "ωB97M-V": 2.5, "PW6B95-D3(BJ)": 5.2, "PBE0-D3(BJ)": 5.7, "r²SCAN-D4": 2.9}, {"member": "BF3 + HCl → BClF2 + HF", "ωB97M-V": 65.6, "PW6B95-D3(BJ)": 66.8, "PBE0-D3(BJ)": 61.9, "r²SCAN-D4": 66.2}], "agreement": {"margin": 4.0, "all methods": {"on_each_member's_sign": {"agree": 2, "disagree": 0, "too_close_to_tell": 1}, "on_each_pair's_order": {"agree": 3, "disagree": 0}}, "PW6B95-D3(BJ) against ωB97M-V": {"on_each_member's_sign": {"agree": 2, "disagree": 0, "too_close_to_tell": 1}, "on_each_pair's_order": {"agree": 3, "disagree": 0}, "mean_difference": 2.17, "mean_absolute_difference_as_percent_of_the_mean_size": 6.0, "mean_absolute_difference_in_changes_between_members_as_percent_of_their_mean_size": 2.4}, "PBE0-D3(BJ) against ωB97M-V": {"on_each_member's_sign": {"agree": 2, "disagree": 0, "too_close_to_tell": 1}, "on_each_pair's_order": {"agree": 3, "disagree": 0}, "mean_difference": 0.667, "mean_absolute_difference_as_percent_of_the_mean_size": 8.7, "mean_absolute_difference_in_changes_between_members_as_percent_of_their_mean_size": 10.9}, "r²SCAN-D4 against ωB97M-V": {"on_each_member's_sign": {"agree": 2, "disagree": 0, "too_close_to_tell": 1}, "on_each_pair's_order": {"agree": 3, "disagree": 0}, "mean_difference": 0.1, "mean_absolute_difference_as_percent_of_the_mean_size": 1.6, "mean_absolute_difference_in_changes_between_members_as_percent_of_their_mean_size": 2.1}}}, {"quantity": "the enthalpy of the fastest path's highest saddle over the free reactants at 298 K, in kJ/mol", "methods_and_checks": ["Single points in def2-TZVPD in PySCF, on ωB97X-D3(BJ) structures (or in a few cases ωB97X-V's) that the learned potential OrbMol-v2 proposed, with harmonic thermal terms. Each is one reaction of free molecules in the gas, which was listed by rule, and the pair may react faster in another way. Against measurements on small molecules, ωB97M-V missed three of our five marks. Its reaction enthalpies are off by 7 kJ/mol on average (8%) in 27 cases with no transition metal, which passed, and by 20 (24%) in 14 with one, which missed. Its 16 rates of abstraction are off threefold on average, which passed. Its 12 other rates are off twentyfold, and their changes between like cases by 106%, which missed. The worst are its only two of transition metals: Ti(NMe2)4 with NH3 is ten million times too slow, for no known reason, and Fe(CO)4 with H2, which changes spin, 20,000 times too fast. Its 20 activation energies are off by 7 kJ/mol (42%), which missed. In that order CCSD(T), which lacks that Ti case, is off by 6%, 16%, elevenfold, eightfold and 21%. Four more cases have no calculated rate. Nearly all the rates are of silanes and germanes, and none is of Mo, W, Ru, Rh or Ir, nor of an exchange between centres, a silylation, an addition to an oxo or a transfer of O."], "members": [{"member": "BF3 + BCl3 → BClF2 + BCl2F", "ωB97M-V": 54.5, "PW6B95-D3(BJ)": 60.6, "PBE0-D3(BJ)": 57.7, "r²SCAN-D4": 52.7}, {"member": "BF3 + HCl → BClF2 + HF", "ωB97M-V": 108.2, "PW6B95-D3(BJ)": 110.1, "PBE0-D3(BJ)": 99.5, "r²SCAN-D4": 93.2}], "agreement": {"margin": 4.0, "all methods": {"on_each_member's_sign": {"agree": 2, "disagree": 0}, "on_each_pair's_order": {"agree": 1, "disagree": 0}}, "PW6B95-D3(BJ) against ωB97M-V": {"on_each_member's_sign": {"agree": 2, "disagree": 0}, "on_each_pair's_order": {"agree": 1, "disagree": 0}, "mean_difference": 4.0, "mean_absolute_difference_as_percent_of_the_mean_size": 4.9, "mean_absolute_difference_in_changes_between_members_as_percent_of_their_mean_size": 7.8}, "PBE0-D3(BJ) against ωB97M-V": {"on_each_member's_sign": {"agree": 2, "disagree": 0}, "on_each_pair's_order": {"agree": 1, "disagree": 0}, "mean_difference": -2.75, "mean_absolute_difference_as_percent_of_the_mean_size": 7.3, "mean_absolute_difference_in_changes_between_members_as_percent_of_their_mean_size": 22.2}, "r²SCAN-D4 against ωB97M-V": {"on_each_member's_sign": {"agree": 2, "disagree": 0}, "on_each_pair's_order": {"agree": 1, "disagree": 0}, "mean_difference": -8.4, "mean_absolute_difference_as_percent_of_the_mean_size": 10.3, "mean_absolute_difference_in_changes_between_members_as_percent_of_their_mean_size": 24.6}}}]}